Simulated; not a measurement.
{"series": "Selective deposition: Ru(dmpd)₂ [bis(2,4-dimethylpentadienyl)ruthenium] on a layer of each inhibitor on bare Ru(0001)", "what_changes": "the inhibitor", "about": "These values are gathered from the members' own records, and the series may have further members that aren't given here. A pair of members is compared in the methods that have both. The methods disagree on it if two put it in opposite orders, each by more than any stated margin, and it's otherwise too close to tell if one is within that margin. Signs are counted likewise. A percentage is null where the mean size is within the margin. Agreement between methods doesn't show that they're right.", "quantities": [{"quantity": "the whole precursor's adsorption energy on the full layer, in eV", "methods_and_checks": ["Plane-wave PAW DFT on slabs in the DFT code. Learned potentials proposed the structures, r²SCAN+rVV10 converged them, and any other method is a single point on those. Energies have no zero-point terms. Each member has the fastest of its searched reactions, by transition-state theory at 250 °C and 10 Pa, so the sort can change along the series. A product can fall back until its by-product leaves, or until a further step uses it up, which is assumed to take a second. An H atom that splits off an arriving molecule on a metal is assumed not to return. The layer is one packing in a small periodic cell, on an ideal slab, and a missing molecule repeats in every cell. A real layer has a range of gaps, and boundaries and dirt, and can spread aside to make room. A co-reactant can also change it, as by hydrolysing a silane's remaining ligands. So these numbers don't say whether a real film grows. No barrier in a layer has been checked against a measurement. Forty cases on layers were searched again, from another seed and with twice the effort. In r²SCAN+rVV10, 76 bound states moved by 0.06 eV on average (5% of the binding), and three were lower by 0.2 to 0.9 eV. 126 reactions' tops moved by 0.15 eV (13% of their mean distance from the gas's level): 12 were lower by 0.2 to 1.3 eV, and 14 higher by 0.2 to 1.0. So the fastest rate at 250 °C moved over a hundredfold on 17 of 75 faces. Both searches share their potentials and their rules for sites, and can miss the same path. These are calculated steps on ideal slabs, and no forecast of whether or where a film grows, even where the methods agree. A rule that we built on such steps called 22 of 50 published cases of selective deposition rightly (44%), where always saying “no selectivity” gets 25."], "members": [{"member": "AcOH [acetic acid]", "r²SCAN+rVV10": -0.53, "rev-vdW-DF2": -0.44, "optB88-vdW": -0.67}, {"member": "Hacac [acetylacetone (enol)]", "r²SCAN+rVV10": -0.85, "rev-vdW-DF2": -0.72, "optB88-vdW": -1.01}, {"member": "SiMe₂(NMe₂)₂ [bis(dimethylamino)dimethylsilane]", "r²SCAN+rVV10": -0.8, "rev-vdW-DF2": -0.65, "optB88-vdW": -0.94}, {"member": "SiMe₃(NMe₂) [(dimethylamino)trimethylsilane]", "r²SCAN+rVV10": -0.7, "rev-vdW-DF2": -0.6, "optB88-vdW": -0.85}, {"member": "aniline", "r²SCAN+rVV10": -1.11, "rev-vdW-DF2": -0.91, "optB88-vdW": -1.17}]}, {"quantity": "the energy of the fastest reaction's top on the full layer, from the reactants, in eV", "methods_and_checks": ["Plane-wave PAW DFT on slabs in the DFT code. Learned potentials proposed the structures, r²SCAN+rVV10 converged them, and any other method is a single point on those. Energies have no zero-point terms. Each member has the fastest of its searched reactions, by transition-state theory at 250 °C and 10 Pa, so the sort can change along the series. A product can fall back until its by-product leaves, or until a further step uses it up, which is assumed to take a second. An H atom that splits off an arriving molecule on a metal is assumed not to return. The layer is one packing in a small periodic cell, on an ideal slab, and a missing molecule repeats in every cell. A real layer has a range of gaps, and boundaries and dirt, and can spread aside to make room. A co-reactant can also change it, as by hydrolysing a silane's remaining ligands. So these numbers don't say whether a real film grows. No barrier in a layer has been checked against a measurement. Forty cases on layers were searched again, from another seed and with twice the effort. In r²SCAN+rVV10, 76 bound states moved by 0.06 eV on average (5% of the binding), and three were lower by 0.2 to 0.9 eV. 126 reactions' tops moved by 0.15 eV (13% of their mean distance from the gas's level): 12 were lower by 0.2 to 1.3 eV, and 14 higher by 0.2 to 1.0. So the fastest rate at 250 °C moved over a hundredfold on 17 of 75 faces. Both searches share their potentials and their rules for sites, and can miss the same path. These are calculated steps on ideal slabs, and no forecast of whether or where a film grows, even where the methods agree. A rule that we built on such steps called 22 of 50 published cases of selective deposition rightly (44%), where always saying “no selectivity” gets 25."], "members": [{"member": "AcOH [acetic acid]", "note": "Ru(dmpd)₂ → C₁₄H₂₁Ru* + H*, by C–H scission. Its top is a constrained structure, and no saddle. Somewhere on its path inhibitors have moved across the face, with no barrier calculated for that.", "r²SCAN+rVV10": 4.06, "rev-vdW-DF2": 4.35, "optB88-vdW": 4.1}, {"member": "Hacac [acetylacetone (enol)]", "note": "Ru(dmpd)₂ → C₁₄H₂₁Ru* + H*, by C–H scission. Somewhere on its path inhibitors have moved across the face, with no barrier calculated for that.", "r²SCAN+rVV10": 0.62, "rev-vdW-DF2": 0.64, "optB88-vdW": 0.3}, {"member": "SiMe₂(NMe₂)₂ [bis(dimethylamino)dimethylsilane]", "note": "Ru(dmpd)₂ → C₁₄H₂₁Ru* + H*, by C–H scission. Its product has a RuC₁₄H₂₁ with no bond to the face or the layer. Whether that would stay wasn't calculated. Somewhere on its path inhibitors have moved across the face, with no barrier calculated for that.", "r²SCAN+rVV10": 1.47, "rev-vdW-DF2": 1.61, "optB88-vdW": 1.32}, {"member": "SiMe₃(NMe₂) [(dimethylamino)trimethylsilane]", "note": "Ru(dmpd)₂ → C₁₄H₂₁Ru* + H*, by C–H scission. Somewhere on its path inhibitors have moved across the face, with no barrier calculated for that.", "r²SCAN+rVV10": 0.57, "rev-vdW-DF2": 1.04, "optB88-vdW": 0.85}, {"member": "aniline", "note": "Ru(dmpd)₂ → C₁₄H₂₁Ru* + H*, by C–H scission.", "r²SCAN+rVV10": 0.02, "rev-vdW-DF2": 0.33, "optB88-vdW": 0.16}]}, {"quantity": "the whole precursor's adsorption energy on the layer with one molecule missing, in eV", "methods_and_checks": ["Plane-wave PAW DFT on slabs in the DFT code. Learned potentials proposed the structures, r²SCAN+rVV10 converged them, and any other method is a single point on those. Energies have no zero-point terms. Each member has the fastest of its searched reactions, by transition-state theory at 250 °C and 10 Pa, so the sort can change along the series. A product can fall back until its by-product leaves, or until a further step uses it up, which is assumed to take a second. An H atom that splits off an arriving molecule on a metal is assumed not to return. The layer is one packing in a small periodic cell, on an ideal slab, and a missing molecule repeats in every cell. A real layer has a range of gaps, and boundaries and dirt, and can spread aside to make room. A co-reactant can also change it, as by hydrolysing a silane's remaining ligands. So these numbers don't say whether a real film grows. No barrier in a layer has been checked against a measurement. Forty cases on layers were searched again, from another seed and with twice the effort. In r²SCAN+rVV10, 76 bound states moved by 0.06 eV on average (5% of the binding), and three were lower by 0.2 to 0.9 eV. 126 reactions' tops moved by 0.15 eV (13% of their mean distance from the gas's level): 12 were lower by 0.2 to 1.3 eV, and 14 higher by 0.2 to 1.0. So the fastest rate at 250 °C moved over a hundredfold on 17 of 75 faces. Both searches share their potentials and their rules for sites, and can miss the same path. These are calculated steps on ideal slabs, and no forecast of whether or where a film grows, even where the methods agree. A rule that we built on such steps called 22 of 50 published cases of selective deposition rightly (44%), where always saying “no selectivity” gets 25."], "members": [{"member": "AcOH [acetic acid]", "r²SCAN+rVV10": -0.6, "rev-vdW-DF2": -0.49, "optB88-vdW": -0.75}, {"member": "Hacac [acetylacetone (enol)]", "r²SCAN+rVV10": -1.09, "rev-vdW-DF2": -0.89, "optB88-vdW": -1.2}, {"member": "SiMe₂(NMe₂)₂ [bis(dimethylamino)dimethylsilane]", "r²SCAN+rVV10": -0.83, "rev-vdW-DF2": -0.27, "optB88-vdW": -0.26}, {"member": "SiMe₃(NMe₂) [(dimethylamino)trimethylsilane]", "r²SCAN+rVV10": -2.16, "rev-vdW-DF2": -1.58, "optB88-vdW": -1.63}, {"member": "aniline", "r²SCAN+rVV10": -2.68, "rev-vdW-DF2": -2.02, "optB88-vdW": -1.82}]}, {"quantity": "the energy of the fastest reaction's top on the layer with one molecule missing, from the reactants, in eV", "methods_and_checks": ["Plane-wave PAW DFT on slabs in the DFT code. Learned potentials proposed the structures, r²SCAN+rVV10 converged them, and any other method is a single point on those. Energies have no zero-point terms. Each member has the fastest of its searched reactions, by transition-state theory at 250 °C and 10 Pa, so the sort can change along the series. A product can fall back until its by-product leaves, or until a further step uses it up, which is assumed to take a second. An H atom that splits off an arriving molecule on a metal is assumed not to return. The layer is one packing in a small periodic cell, on an ideal slab, and a missing molecule repeats in every cell. A real layer has a range of gaps, and boundaries and dirt, and can spread aside to make room. A co-reactant can also change it, as by hydrolysing a silane's remaining ligands. So these numbers don't say whether a real film grows. No barrier in a layer has been checked against a measurement. Forty cases on layers were searched again, from another seed and with twice the effort. In r²SCAN+rVV10, 76 bound states moved by 0.06 eV on average (5% of the binding), and three were lower by 0.2 to 0.9 eV. 126 reactions' tops moved by 0.15 eV (13% of their mean distance from the gas's level): 12 were lower by 0.2 to 1.3 eV, and 14 higher by 0.2 to 1.0. So the fastest rate at 250 °C moved over a hundredfold on 17 of 75 faces. Both searches share their potentials and their rules for sites, and can miss the same path. These are calculated steps on ideal slabs, and no forecast of whether or where a film grows, even where the methods agree. A rule that we built on such steps called 22 of 50 published cases of selective deposition rightly (44%), where always saying “no selectivity” gets 25."], "members": [{"member": "AcOH [acetic acid]", "note": "Ru(dmpd)₂ → C₁₄H₂₁Ru* + H*, by C–H scission. Its product has a RuC₁₄H₂₁ with no bond to the face or the layer. Whether that would stay wasn't calculated.", "r²SCAN+rVV10": 1.54, "rev-vdW-DF2": 1.77, "optB88-vdW": 1.44}, {"member": "Hacac [acetylacetone (enol)]", "note": "Ru(dmpd)₂ → C₁₄H₂₁Ru* + H*, by C–H scission.", "r²SCAN+rVV10": -0.26, "rev-vdW-DF2": 0.02, "optB88-vdW": -0.11}, {"member": "SiMe₂(NMe₂)₂ [bis(dimethylamino)dimethylsilane]", "note": "Ru(dmpd)₂ → C₁₄H₂₁Ru* + H*, by C–H scission. Somewhere on its path inhibitors have moved across the face, with no barrier calculated for that.", "r²SCAN+rVV10": -0.93, "rev-vdW-DF2": -0.5, "optB88-vdW": -0.44}, {"member": "SiMe₃(NMe₂) [(dimethylamino)trimethylsilane]", "note": "Ru(dmpd)₂ → C₁₄H₂₁Ru* + H*, by C–H scission. Somewhere on its path inhibitors have moved across the face, with no barrier calculated for that.", "r²SCAN+rVV10": -2.09, "rev-vdW-DF2": -1.53, "optB88-vdW": -1.53}, {"member": "aniline", "note": "Ru(dmpd)₂ → C₁₄H₂₁Ru* + H*, by C–H scission.", "r²SCAN+rVV10": -2.64, "rev-vdW-DF2": -1.98, "optB88-vdW": -1.73}]}]}